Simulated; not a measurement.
{"formula": "ScRh6SiAs3", "space_group": "P-6m2", "property": "Bader charges", "method": {"name": "r²SCAN, with Bader's analysis of the density", "program": "our DFT code", "known_error": "In our tests on over 100 crystals, our DFT code's and VASP's mean charges of an element differed by 0.01 e in the median, and by about 0.3 e at most, in perchlorates, where our DFT code's match a calculation with all the electrons."}, "notes": ["Sites are numbered by element in the order of the structure's list, and are given only where an element's atoms differ by 0.05 e or more.", "A Bader charge is not an oxidation state: in a salt it's usually smaller, and in an alloy it also counts how the atoms share the space.", "Our own script averages the atoms' charges, and gives any maximum of the density on a bond between two like atoms of a non-metal or metalloid to those atoms.", "Electrons between the atoms, as in an electride, count as an atom's unless the density has a maximum there."], "values": {"mean_charges_e": {"Sc": 1.68, "Rh": -0.35, "Si": 0.82, "As": -0.14}, "charges_of_unlike_sites_e": {"Rh1": -0.2, "Rh2": -0.49}, "mean_basin_volumes_Å3": {"Sc": 11.4, "Rh": 15.9, "Si": 9.6, "As": 15.7}}, "structure": {"cell": {"a": 7.146, "c": 3.7}, "sites": [["Sc", "1a", 0, 0, 0], ["Rh", "3j", 0.5322, 0.4678, 0], ["Rh", "3k", 0.1988, 0.8012, 0.5], ["Si", "1c", "1/3", "2/3", 0], ["As", "3k", 0.8125, 0.1875, 0.5]], "relaxed_in": "r²SCAN", "starting_structure": "a guess, made by putting other elements into another crystal's structure, and relaxing or resizing it with learned potentials"}, "ground_state": {"method": "r²SCAN", "program": "our DFT code", "energy_above_hull_meV_per_atom": 0, "magnetic_order": "none"}, "run_times": {"this_property": ["Our DFT code, r²SCAN single point with Bader charges (11 atoms, 637 k-points): 57 s on 4 vCPUs (AMD EPYC)."]}}